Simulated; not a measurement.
{"formula": "Nb10Ga3Sn3", "space_group": "Fmm2", "property": "orbital make-up of the electronic states", "method": {"name": "r²SCAN, with Löwdin's projections of the states", "program": "our DFT code", "known_error": "In our tests on 61 crystals, our DFT code and VASP agreed within 0.05 eV on a centre and 1 point on a share nine times in ten, but another choice of orbitals often changes a share by 10 to 60% of itself, and typically moves a centre by 0.1 eV, or by 0.3 for an early metal's d and 0.7 for a metal's p."}, "notes": ["Our DFT code projects the states on free atoms' orbitals, made orthogonal by Löwdin's method, and our own script averages over energy, so counts and shares are approximate.", "A shell's centre is the mean energy of the middle 80% of its filled states, over all its element's atoms, and its marks are the means around their 10% and 90% points. Its count includes its share of the bonds, so a formally empty shell has one too.", "Energies are from the Fermi level, and states are counted down to −17 eV. A shell may have gaps between its marks, so its centre is a mean and needn't be a level. Weight in a distant band can pull a mark far out, and the centre too.", "Densities of states are of both spins, and are converged to about 5%, except beside narrow peaks and in dips. Those at the Fermi level are averaged over about 0.1 eV, so beside a steep edge they take in its tail.", "The rest of the states lies in shells that aren't named, such as most elements' outer s, or in no orbital, as between the atoms. Most metals' empty p shells aren't projected on, so their neighbours' counts and shares take in part of that weight.", "These states are calculated without spin–orbit coupling, which would split Sn 5p."], "structure": {"cell": {"a": 5.128, "b": 15.018, "c": 14.945}, "sites": [["Nb", "8c", 0, 0.1032, 0], ["Nb", "8c", 0, 0.1046, 0.3595], ["Nb", "8c", 0, 0.1709, 0.5718], ["Nb", "8c", 0, 0.1774, 0.785], ["Nb", "8d", 0.2471, 0, 0.6718], ["Ga", "4a", 0, 0, 0.5093], ["Ga", "8b", 0.25, 0.25, 0.43], ["Sn", "4a", 0, 0, 0.8432], ["Sn", "8c", 0, 0.169, 0.1781]], "relaxed_in": "r²SCAN", "starting_structure": "a guess, made by putting other elements into another crystal's structure, and relaxing or resizing it with learned potentials"}, "values": {"filled_shells": {"Nb 4d": {"electrons_per_atom": 4.3, "centre_eV": -2.01, "lower_mark_eV": -5.0, "upper_mark_eV": -0.5}, "Ga 4s": {"electrons_per_atom": 1.0, "centre_eV": -7.1, "lower_mark_eV": -8.9, "upper_mark_eV": -3.4}, "Ga 4p": {"electrons_per_atom": 2.3, "centre_eV": -2.91, "lower_mark_eV": -6.4, "upper_mark_eV": -1.2}, "Sn 5s": {"electrons_per_atom": 1.2, "centre_eV": -8.36, "lower_mark_eV": -9.4, "upper_mark_eV": -5.2}, "Sn 5p": {"electrons_per_atom": 2.8, "centre_eV": -3.24, "lower_mark_eV": -5.1, "upper_mark_eV": -1.4}}, "states_at_the_fermi_level_per_eV_per_atom": 0.65, "mean_states_per_eV_per_atom_in_ranges_from_the_fermi_level": {"−1.5 to 0 eV": 0.83, "−0.3 to 0 eV": 0.65, "0 to 0.3 eV": 0.54, "0 to 1.5 eV": 0.61}, "shares_at_the_fermi_level_percent": {"Nb 4d": 85, "Ga 4p": 5, "Sn 5p": 4, "Sn 5s": 1, "Ga 4s": 1, "the rest": 5}, "states_at_the_fermi_level_per_eV_per_atom_of_its_element": {"Nb 4d": 0.88, "Ga 4s": 0.018, "Ga 4p": 0.16, "Sn 5s": 0.02, "Sn 5p": 0.14}}, "ground_state": {"method": "r²SCAN", "program": "our DFT code", "energy_above_hull_meV_per_atom": 7, "magnetic_order": "none"}, "notes_on_the_results": {"notes": ["Within 1.5 eV of the Fermi level the density of states, per eV and atom and averaged over about 0.1 eV, is highest (1.31) at −1.15 eV. Within 1.5 eV of the Fermi level it is lowest (0.49) at +0.45 eV."]}, "run_times": {"this_property": ["Our DFT code, r²SCAN single point with density of states (16 atoms, 8×8×8 k-mesh, 14×14×14 k-mesh for the density of states): 3.4 min on 16 vCPUs (AMD EPYC)."]}}